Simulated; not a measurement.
{"formula": "Rb2IrTe3O12", "space_group": "C2/m", "property": "magnetic ground state among collinear orders", "method": {"name": "r²SCAN", "program": "The DFT code, and the DFT code for spin–orbit coupling, in r²SCAN's locally collinear form", "known_error": "On insulators without a U in our tests, it told rightly whether a magnet has a net moment or is an antiferromagnet in 124 of 135, missed measured ordered moments by 0.4 μB on average, and gave an order to 9 of 22 that really have none. Its competing phases and elements may have used any of our builds. Put on one zero, their energies agreed within 0.13 meV per atom in nine of ten, but about one magnetic run in fifty ended in another state."}, "notes": ["The moments are spins alone, and a site's is that within a sphere whose radius is about 0.4 of its atom's shortest bond. That holds only a third to three quarters of a 4d or 5d ion's spin.", "A label such as O1 counts that element's sites, in the structure's order.", "The values with spin–orbit coupling rest on a further run, with no atom moved and the spins started along c. All the others leave it out.", "The ground state's two gaps alone don't show whether spin–orbit coupling has inverted the bands.", "The magnetic orders were compared without spin–orbit coupling, which is strong on Ir, and can change which is lowest."], "caution": "Some of these results are doubtful; see the notes after them.", "structure": {"cell": {"a": 12.159, "b": 7.268, "c": 7.082, "beta": 123.92}, "sites": [["Rb", "4i", 0.3794, 0, 0.6355], ["Ir", "2a", 0, 0, 0], ["Te", "2c", 0, 0, 0.5], ["Te", "4e", 0.25, 0.25, 0], ["O", "4i", 0.0777, 0, 0.3274], ["O", "4i", 0.3163, 0, 0.0825], ["O", "8j", 0.1186, 0.214, 0.06], ["O", "8j", 0.1271, 0.1936, 0.6774]], "relaxed_in": "r²SCAN", "starting_structure": "a guess, made by putting other elements into another crystal's structure, and relaxing or resizing it with learned potentials"}, "values": {"magnetic_order": "ferromagnetic", "kind_of_order_is_decided_in_this_method": true, "net_moment_μB_per_formula_unit": 1.0, "magnetisation_T": 0.045, "site_moments_μB": {"Ir": 0.46, "O1": 0.08}, "with_spin_orbit": {"sizes_of_spin_moments_μB": {"Ir": 0.42}, "net_spin_moment_μB_per_formula_unit": 0.9}, "without_it_on_the_same_k_points": {"sizes_of_spin_moments_μB": {"Ir": 0.47}, "net_spin_moment_μB_per_formula_unit": 1.0}, "list_of_orders_from_another_structure_or_filling": [{"order": "parallel spins", "energy_meV_per_magnetic_atom": 0}, {"order": "spins opposed in 1/3 of the Ir–Ir pairs at 7.09 Å and 1/3 at 7.25 Å", "energy_meV_per_magnetic_atom": 10.7}, {"order": "spins opposed in 1/3 of the Ir–Ir pairs at 7.09 Å and 2/3 at 7.25 Å", "energy_meV_per_magnetic_atom": 13.4}, {"order": "spins opposed in 2/3 of the Ir–Ir pairs at 7.09 Å and 2/3 at 7.25 Å", "energy_meV_per_magnetic_atom": 22}, {"order": "spins opposed in all of the Ir–Ir pairs at 7.09 Å and none at 7.25 Å", "energy_meV_per_magnetic_atom": 64}]}, "ground_state": {"method": "r²SCAN", "program": "The DFT code, and the DFT code for spin–orbit coupling, in r²SCAN's locally collinear form", "energy_above_hull_meV_per_atom": 0}, "notes_on_the_results": {"notes": ["By their coarse meshes of k-points, the list's energies can be several meV off.", "The runs in the list of orders had another structure, spin state or filling of the orbitals than the ground state, so their energies don't measure the coupling of its spins.", "The crystal's relaxation began in space group R-3m with 18 atoms in the primitive cell, and didn't keep that symmetry.", "This is the lowest state found from eight collinear starts. The list's distances and energies, per Ir, are from rougher runs with fewer k-points, on the structure to which parallel spins first relaxed. With the two compared states relaxed and with the full k-points, the best other state (spins opposed in 2/3 of the pairs at 7.09 Å and 2/3 at 7.25 Å) lies 2.5 meV per Ir higher. The list leaves out the state without moments, which lies at +114.", "Parallel spins gain 50 meV per Ir on leaving the crystal's symmetry, under which the electrons share a degenerate level's orbitals equally. That comes from filling some of those orbitals rather than others, together with the distortion, and mostly from the filling if the atoms hardly move.", "Without a U, the gap in r²SCAN of a compound with moments on an open d shell can be several times too narrow.", "The two runs' gaps are 0.28 eV with the coupling and 0.14 eV without it. The gap with the coupling is given as it stands, so its difference from the ground state's own gap includes the change of PAW data. The spins' common axis was held where it started, and another may be lower in energy.", "With spin–orbit coupling, Ir's spin density can point many ways within each atom, and r²SCAN has no unique form for that. The run with it takes the locally collinear form, which follows the spin's direction at each point. The gap and Ir's spin can depend strongly on that choice, and on the code. The projected form, which is the DFT code's default and takes only the spin along one axis, tends to give narrower gaps, and the multicollinear form wider ones. None is known to be the most accurate.", "The integral of the spin density's size, whatever its direction, is 1.09 μB per formula unit with the coupling and 1.10 without it."]}}